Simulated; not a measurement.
{"formula": "La2Mg", "space_group": "I4/mmm", "property": "magnetic ground state among collinear orders", "method": {"name": "r²SCAN", "program": "dft", "known_error": "On metals with no moment on V to Ni or in an f shell in our tests, it told rightly whether a magnet has a net moment or is an antiferromagnet in 4 of 7, gave moments to 7 of 18 that have no magnetic order, and made weak magnets' moments several times too large. Its competing phases and elements may have used any of our builds. Put on one zero, their energies agreed within 0.13 meV per atom in nine of ten, but about one magnetic run in fifty ended in another state."}, "notes": ["The moments are spins alone, and a site's is that within a sphere whose radius is about 0.4 of its atom's shortest bond.", "The polarisation is averaged over about 0.1 eV.", "r²SCAN can give a metal moments that are too large, or that the real one lacks, and can choose the wrong order."], "caution": "Some of these results are doubtful; see the notes after them.", "structure": {"cell": {"a": 3.983, "c": 12.831}, "sites": [["Mg", "2a", 0, 0, 0], ["La", "4e", 0, 0, 0.3467]], "relaxed_in": "r²SCAN", "starting_structure": "a guess, made by putting other elements into a structure that a learned potential had relaxed, and scaling its cell"}, "values": {"magnetic_order": "ferromagnetic", "kind_of_order_is_decided_in_this_method": false, "net_moment_μB_per_formula_unit": 0.78, "magnetisation_T": 0.089, "site_moments_μB": {"Mg": -0.07, "La": 0.21}, "spin_polarisation_at_fermi_level_percent": 16, "list_of_orders": [{"order": "parallel spins", "energy_meV_per_magnetic_atom": 0}, {"order": "spins opposed in all of the La–La pairs at 3.93 Å", "energy_meV_per_magnetic_atom": 21}, {"order": "no moments", "energy_meV_per_magnetic_atom": 40}]}, "ground_state": {"method": "r²SCAN", "program": "dft", "energy_above_hull_meV_per_atom": 7}, "notes_on_the_results": {"notes": ["A rougher run with slight opposed spins ended close enough in energy to parallel spins that those may not be the lowest, so the kind of order isn't decided.", "By their coarse meshes of k-points, the list's energies can be several meV off.", "The crystal's relaxation moved far from the starting structure.", "Learned potentials relaxed some other structures of this formula and put them higher, and DFT didn't calculate them, so one may still be lower.", "This is the lowest state found from 15 collinear starts. The list's distances and energies, per La, are from rougher runs with fewer k-points, on the structure relaxed from parallel spins. With the two compared states relaxed and with the full k-points, the best other state lies 20 meV per La higher. One rougher run, whose opposed spins are slight within the atomic spheres, ended 8.7 meV per La above parallel spins, and isn't counted among the other states. So parallel spins may lead by less or not at all."]}}